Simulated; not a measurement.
{"formula": "Rb2Gd4Ag4S9", "space_group": "C2/m", "property": "magnetic ordering temperature, exchange couplings and magnons", "method": {"name": "r²SCAN fit to collinear orders' energies, with a classical Monte Carlo", "program": "The DFT code and UppASD 6.0.2", "known_error": "Our tests had too few crystals with such spins to give its error."}, "notes": ["These values belong to the calculated collinear order, which may well not be the real one, and another order would have others.", "The couplings are from the energies of collinear orders, with the relaxed crystal held. 22 runs were made, in cells of up to 38 atoms. The k-meshes have 12 to 36 points.", "The model leaves out anisotropy, which can hold a collinear order against a small gain.", "The Curie–Weiss temperature is much rougher than an ordering temperature, and can have the wrong sign where couplings compete.", "A coupling's neighbours are the number of such pairs that an atom of its first site has, on average.", "With the same couplings, quantum spins S would have mean-field and Curie–Weiss temperatures (S + 1)/S times as large as these classical ones.", "The model leaves out the spins' dipolar energy, which matters where they order at a few kelvin.", "An element's sites are numbered as they come in the structure.", "The remaining notes are on the crystal's structure and ground state.", "The gap in r²SCAN is typically 20 to 30% too narrow, by our tests.", "r²SCAN can choose the wrong magnetic order, or give one to a crystal that really has none."], "caution": "Some of these results are doubtful; see the notes after them.", "values": {"neel_temperature_K": null, "mean_field_temperature_K": null, "curie_weiss_temperature_K": -14, "model_keeps_the_order": false, "magnon_bandwidth_meV": null, "mean_spins_with_what_they_induce_μB": {"Gd1": 7.0, "Gd2": 7.0}, "chief_couplings": [{"pair": "Gd1–Gd1", "distance_Å": 4.14, "neighbours": 2, "spins": "parallel", "J_meV": -0.88}, {"pair": "Gd1–Gd1", "distance_Å": 4.25, "neighbours": 2, "spins": "opposed", "J_meV": -0.83}, {"pair": "Gd1–Gd1", "distance_Å": 7.51, "neighbours": 4, "spins": "parallel", "J_meV": 0.01}, {"pair": "Gd2–Gd2", "distance_Å": 4.14, "neighbours": 2, "spins": "parallel", "J_meV": -0.2}, {"pair": "Gd2–Gd2", "distance_Å": 4.14, "neighbours": 1, "spins": "opposed", "J_meV": -0.06}, {"pair": "Gd2–Gd2", "distance_Å": 4.35, "neighbours": 2, "spins": "opposed", "J_meV": -0.82}, {"pair": "Gd2–Gd2", "distance_Å": 5.85, "neighbours": 2, "spins": "opposed", "J_meV": -0.56}, {"pair": "Gd1–Gd2", "distance_Å": 5.25, "neighbours": 1, "spins": "opposed", "J_meV": -0.2}, {"pair": "Gd1–Gd2", "distance_Å": 6.68, "neighbours": 2, "spins": "opposed", "J_meV": -0.05}, {"pair": "Gd1–Gd2", "distance_Å": 8.1, "neighbours": 2, "spins": "parallel", "J_meV": -0.02}]}, "structure": {"cell": {"a": 14.434, "b": 4.137, "c": 16.456, "beta": 109.44}, "sites": [["Rb", "4i", 0.033, 0, 0.772], ["Ag", "4i", 0.2443, 0, 0.2266], ["Ag", "4i", 0.4359, 0, 0.5488], ["Gd", "4i", 0.2347, 0, 0.6076], ["Gd", "4i", 0.3483, 0, 0.9457], ["S", "2a", 0, 0, 0], ["S", "4i", 0.1522, 0, 0.4264], ["S", "4i", 0.2898, 0, 0.0923], ["S", "4i", 0.3578, 0, 0.7798], ["S", "4i", 0.3826, 0, 0.3714]], "relaxed_in": "r²SCAN", "starting_structure": "a guess, made by putting other elements into another crystal's structure, and relaxing or resizing it with learned potentials"}, "ground_state": {"method": "r²SCAN", "program": "dft", "energy_above_hull_meV_per_atom": 10, "magnetic_order": "antiferromagnetic"}, "notes_on_the_results": {"notes": ["They are fitted to E = −Σ J e·e over pairs of unit vectors, so a positive J favours parallel spins. There are 14 couplings, out to 8.1 Å, which take in those of longer bonds. Of the couplings, 4 are too small to tell from none, and taken as none. The fit has no separate term for 2 bonds within that reach, the shortest at 7.23 Å, so their couplings are either missing or taken in by others. The model lacks a coupling between spins two steps apart along a row of neighbours, at 8.3 Å, which no order in a merely doubled cell can show. The fit misses the energies by 0.00 meV per spin, where those energies span 2.7 meV per spin. One of the orders lies 0.14 meV per spin below the calculated order.", "All of one atom's couplings add up to: Gd1 +0.19, Gd2 +2.68 meV. In such a sum each counts as positive where it favours this order. In the model, parallel spins lie 2.5 meV per spin above this order, with the structure held.", "Cooled in UppASD, the model ends in a spiral or canted state, 0.39 meV per spin below this order. That gain is 35.2% of the cooled state's energy. In that state the Gd1–Gd1 pairs at 4.14 Å that are parallel in this order have a mean cosine of −0.87, and the Gd1–Gd1 pairs at 4.25 Å that are opposed in this order have a mean cosine of −0.24.", "In a classical Monte Carlo (UppASD) the cooled state orders at 4.6 K, against 9.4 K in mean field. Since that state isn't the collinear order that was calculated, neither of its temperatures is given as a value. In one direction its order has next to no stiffness, since its layers or chains are hardly coupled or since couplings cancel, and a lone layer or chain of such spins never quite orders. So the Monte Carlo's figure is only an estimate: the temperature at which the order spreads across the finite sample that was simulated, or across one of its layers. Whether and where the real crystal orders would depend on its anisotropy and on quantum fluctuations, which are left out."]}, "run_times": {"this_property": ["r²SCAN single point, 22 runs (spin-polarised): from 15 s (19 atoms, 36 k-points) to 73 s (38 atoms, 12 k-points) on 16 vCPUs (Intel Xeon), summing to 14 min.", "UppASD, classical Heisenberg Monte Carlo temperature scan with the model's ground state (4 spins and 25 couplings per cell, supercells of some thousands of spins): 67 s on 16 vCPUs (AMD EPYC).", "Together these used 4.0 vCPU-hours."]}}